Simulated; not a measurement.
{"series": "Adsorption of O3 on rutile SnO₂(110)", "what_changes": "how the surface is ended", "about": "These values are gathered from the members' own records, and the series may have further members that aren't given here. A pair of members is compared in the methods that have both. The methods disagree on it if two put it in opposite orders, each by more than any stated margin, and it's otherwise too close to tell if one is within that margin. Signs are counted likewise. A percentage is null where the mean size is within the margin. Agreement between methods doesn't show that they're right.", "quantities": [{"quantity": "adsorption energy, in eV", "methods_and_checks": ["Plane-wave PAW DFT, with one adsorbate in a periodic slab's cell. A learned potential proposed the poses, r²SCAN+rVV10 relaxed the best, and the other functionals took its lowest structure, which they relaxed again on metals and left as it was elsewhere, so another form may be lower in them. Each value is for the lowest structure found in which the adsorbate stays whole, counted from the clean slab and the free adsorbate, and is negative for binding. A member that reacted in every start, or in effect in its lowest structure, is missing. Reactions weren't searched for and no barrier was calculated, so a member with no remark on a lower product may be only metastable too. Members can also differ in their cell, as each one's coverage shows, and unlike surfaces in their slab's thickness and in how fully they're ended."], "members": [{"member": "bare rutile SnO₂(110)", "note": "0.8 per nm²; O bonded to the surface's Sn at 2.07 Å", "r²SCAN+rVV10": -1.22, "rev-vdW-DF2": -0.91, "RPBE-D3": -0.58, "HSE06-D3": -0.92, "ωB97M-V": -1.04}, {"member": "fluorinated rutile SnO₂(110), with 4.7 terminal F and 4.7 bridging F per nm²", "note": "0.8 per nm²; no bond to the surface; its class is unchecked against measurements", "r²SCAN+rVV10": -0.36, "rev-vdW-DF2": -0.23, "RPBE-D3": -0.14, "HSE06-D3": -0.2, "ωB97M-V": -0.3}, {"member": "hydroxylated rutile SnO₂(110), with 4.7 terminal OH and 4.7 bridging OH per nm²", "note": "0.8 per nm²; hydrogen-bonded; its class is unchecked against measurements", "r²SCAN+rVV10": -0.3, "rev-vdW-DF2": -0.23, "RPBE-D3": -0.18, "HSE06-D3": -0.2, "ωB97M-V": -0.24}], "agreement": {"margin": 0.05, "all methods": {"on_each_member's_sign": {"agree": 3, "disagree": 0}, "on_each_pair's_order": {"agree": 2, "disagree": 0, "too_close_to_tell": 1}}, "rev-vdW-DF2 against r²SCAN+rVV10": {"on_each_member's_sign": {"agree": 3, "disagree": 0}, "on_each_pair's_order": {"agree": 2, "disagree": 0, "too_close_to_tell": 1}, "mean_difference": 0.17, "mean_absolute_difference_as_percent_of_the_mean_size": 27.1, "mean_absolute_difference_in_changes_between_members_as_percent_of_their_mean_size": 26.1}, "RPBE-D3 against r²SCAN+rVV10": {"on_each_member's_sign": {"agree": 3, "disagree": 0}, "on_each_pair's_order": {"agree": 2, "disagree": 0, "too_close_to_tell": 1}, "mean_difference": 0.327, "mean_absolute_difference_as_percent_of_the_mean_size": 52.1, "mean_absolute_difference_in_changes_between_members_as_percent_of_their_mean_size": 56.5}, "HSE06-D3 against r²SCAN+rVV10": {"on_each_member's_sign": {"agree": 3, "disagree": 0}, "on_each_pair's_order": {"agree": 2, "disagree": 0, "too_close_to_tell": 1}, "mean_difference": 0.187, "mean_absolute_difference_as_percent_of_the_mean_size": 29.8, "mean_absolute_difference_in_changes_between_members_as_percent_of_their_mean_size": 21.7}, "ωB97M-V against r²SCAN+rVV10": {"on_each_member's_sign": {"agree": 3, "disagree": 0}, "on_each_pair's_order": {"agree": 3, "disagree": 0}, "mean_difference": 0.1, "mean_absolute_difference_as_percent_of_the_mean_size": 16.0, "mean_absolute_difference_in_changes_between_members_as_percent_of_their_mean_size": 13.0}}}]}